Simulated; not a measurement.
{"formula": "Ca8Ga3", "space_group": "P-1", "property": "magnetic ground state among collinear orders", "method": {"name": "r²SCAN", "program": "dft", "known_error": "On metals with no moment on V to Ni or in an f shell in our tests, it told rightly whether a magnet has a net moment or is an antiferromagnet in 4 of 7, gave moments to 7 of 18 that have no magnetic order, and made weak magnets' moments several times too large. Its competing phases and elements may have used any of our builds. Put on one zero, their energies agreed within 0.13 meV per atom in nine of ten, but about one magnetic run in fifty ended in another state."}, "notes": ["The moments are spins alone, and a site's is that within a sphere whose radius is about 0.4 of its atom's shortest bond.", "A label such as Ca4 counts that element's sites, in the structure's order."], "caution": "Some of these results are doubtful; see the notes after them.", "values": {"magnetic_order": "antiferromagnetic", "kind_of_order_is_decided_in_this_method": true, "net_moment_μB_per_formula_unit": 0.0, "site_moments_μB": {"Ca4": [0.03, -0.03], "Ga2": [0.15, -0.15]}, "list_of_orders": [{"order": "the ground state's order (spins opposed in all of the Ga2–Ga2 pairs at 9.33 Å and none at 9.37 Å)", "energy_meV_per_magnetic_atom": -26}, {"order": "spins opposed in none of the Ga2–Ga2 pairs at 9.33 Å and all at 9.37 Å", "energy_meV_per_magnetic_atom": -22}, {"order": "spins opposed in all of the Ga2–Ga2 pairs at 9.33 Å and all at 9.37 Å", "energy_meV_per_magnetic_atom": -22}, {"order": "parallel spins", "energy_meV_per_magnetic_atom": 0}]}, "structure": {"cell": {"a": 9.329, "b": 9.377, "c": 9.427, "alpha": 98.98, "beta": 101.01, "gamma": 119.9}, "sites": [["Ca", "2i", 0.0302, 0.6985, 0.1459], ["Ca", "2i", 0.052, 0.7161, 0.7953], ["Ca", "2i", 0.1714, 0.1195, 0.389], ["Ca", "2i", 0.2014, 0.4895, 0.6104], ["Ca", "2i", 0.2775, 0.1497, 0.8012], ["Ca", "2i", 0.3757, 0.4026, 0.1506], ["Ca", "2i", 0.4145, 0.7656, 0.3964], ["Ca", "2i", 0.4642, 0.0618, 0.1698], ["Ga", "1a", 0, 0, 0], ["Ga", "1h", 0.5, 0.5, 0.5], ["Ga", "2i", 0.1764, 0.8408, 0.5255], ["Ga", "2i", 0.3269, 0.6657, -0.0001]], "relaxed_in": "r²SCAN", "starting_structure": "a guess, made by putting other elements into another crystal's structure, and relaxing or resizing it with learned potentials"}, "ground_state": {"method": "r²SCAN", "program": "dft", "energy_above_hull_meV_per_atom": 12}, "notes_on_the_results": {"notes": ["By their coarse meshes of k-points, the list's energies can be several meV off.", "Spins are opposed in all of the Ga2–Ga2 pairs at 9.33 Å and in half at 9.37 Å. The spins form alternating (−1 1 1) layers, 6.0 Å apart. DFT often gives a metal weak moments that the real one lacks, so this one's may not be real.", "This is the lowest state found from nine collinear starts. The list's distances and energies, per magnetic atom, are from rougher runs with fewer k-points, on the structure relaxed from parallel spins. With the full k-points, and relaxed only where that promised a gain, this state lies 27 meV per magnetic atom below parallel spins. Relaxing this order promised next to no gain, so its structure is the one to which the parallel start relaxed. Most of the moment lies outside the spheres of the atoms that count as magnetic, so these energies aren't couplings between those atoms' spins. The list leaves out the state without moments, which lies at +38. The atoms that count as magnetic here are 1/6 of the Ga."]}}